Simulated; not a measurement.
{"series": "Single impacts of an atom at 25 eV on Si(100)-(2×1), with one H on each dimer atom, along the normal, aimed at a point 0.1 Å from the highest Si atom", "what_changes": "the projectile", "about": "These values are gathered from the members' own records, and the series may have further members that aren't given here. A pair of members is compared in the methods that have both. The methods disagree on it if two put it in opposite orders, each by more than any stated margin, and it's otherwise too close to tell if one is within that margin. Signs are counted likewise. A percentage is null where the mean size is within the margin. Agreement between methods doesn't show that they're right.", "quantities": [{"quantity": "the share of its energy that the projectile takes away, in %", "methods_and_checks": ["Each value is from one trajectory of a neutral atom into a slab at rest, by Born–Oppenheimer dynamics in VASP in the functional that is named. It hasn't been checked against measurements. The periodic cells are small, which can change what leaves and the damage. Such cells were tested against much larger ones with Ar, on a learned potential. Where either cell lost an atom off its top, both lost as many in about 70%. The counts of broken bonds differed by 28% of their mean. Bonds are judged by distance."], "members": [{"member": "H", "note": "In r²SCAN: The H is reflected, and keeps 20.93 eV (83.7% of its energy). Nothing else leaves within 232 fs. No bond is left broken or new. Its own record lists a doubt.", "r²SCAN": 83.7}, {"member": "He", "note": "In r²SCAN: The He is reflected, and keeps 11.35 eV (45.4% of its energy). Knocked off the top: H. Once relaxed, atoms of the slab that have moved by over 1 Å: 1 H (it began 1.4 Å above the host's top), of which 1 took a like atom's place. The furthest move is 3.42 Å. Bonds between its remaining atoms that are broken: 1 Si–H. New ones: 1 Si–H (1.49 Å). Its own record lists a doubt.", "r²SCAN": 45.4}, {"member": "Ne", "note": "In r²SCAN: The Ne is reflected, and keeps 1.30 eV (5.2% of its energy). Knocked off the top: H. Once relaxed, atoms of the slab that have moved by over 1 Å: 1 Si (it began 1.2 Å beneath the host's top). The furthest move is 1.01 Å. Bonds between its remaining atoms that are broken: 1 Si–Si. New ones: 1 Si–Si (2.47 Å). Its own record lists a doubt.", "r²SCAN": 5.2}, {"member": "Ar", "note": "In r²SCAN: The Ar is reflected, and keeps 0.55 eV (2.2% of its energy). Nothing else leaves within 584 fs. Once relaxed, atoms of the slab that have moved by over 1 Å: 1 Si and 1 H (the deepest began 1.2 Å beneath the host's top). The furthest move is 4.45 Å. Bonds between its remaining atoms that are broken: 2 Si–Si and 1 Si–H. New ones: 2 Si–H and 1 Si–Si (1.62 to 2.43 Å). Its own record lists a doubt.", "r²SCAN": 2.2}, {"member": "Kr", "note": "In r²SCAN: The Kr is reflected, and keeps 2.87 eV (11.5% of its energy). Nothing else leaves within 471 fs. Once relaxed, atoms of the slab that have moved by over 1 Å: 1 Si and 1 H (the deepest began level with the host's top). The furthest move is 8.82 Å. Bonds between its remaining atoms that are broken: 4 Si–Si. New ones: 4 Si–Si and 1 Si–H (1.61 to 2.71 Å). Its own record lists a doubt.", "r²SCAN": 11.5}, {"member": "Xe", "note": "In r²SCAN: The Xe is reflected, and keeps 3.53 eV (14.1% of its energy). Nothing else leaves within 666 fs. Once relaxed, atoms of the slab that have moved by over 1 Å: 3 Si and 1 H (the deepest began 5.3 Å beneath the host's top), of which 1 took a like atom's place. The furthest move is 5.19 Å. Bonds between its remaining atoms that are broken: 7 Si–Si and 1 Si–H. New ones: 8 Si–Si and 1 Si–H (1.49 to 2.74 Å). Its own record lists a doubt.", "r²SCAN": 14.1}]}, {"quantity": "the projectile's greatest depth beneath the host's highest atom, in Å", "methods_and_checks": ["Each value is from one trajectory of a neutral atom into a slab at rest, by Born–Oppenheimer dynamics in VASP in the functional that is named. It hasn't been checked against measurements."], "members": [{"member": "H", "note": "Its own record lists a doubt.", "r²SCAN": -0.65}, {"member": "He", "note": "Its own record lists a doubt.", "r²SCAN": -0.76}, {"member": "Ne", "note": "Its own record lists a doubt.", "r²SCAN": -0.87}, {"member": "Ar", "note": "Its own record lists a doubt.", "r²SCAN": -0.67}, {"member": "Kr", "note": "Its own record lists a doubt.", "r²SCAN": 1.7}, {"member": "Xe", "note": "Its own record lists a doubt.", "r²SCAN": 1.78}]}, {"quantity": "the greatest kinetic energy of any of the slab's atoms, in eV", "methods_and_checks": ["Each value is from one trajectory of a neutral atom into a slab at rest, by Born–Oppenheimer dynamics in VASP in the functional that is named. It hasn't been checked against measurements."], "members": [{"member": "H", "note": "Its own record lists a doubt.", "r²SCAN": 2.68}, {"member": "He", "note": "Its own record lists a doubt.", "r²SCAN": 6.85}, {"member": "Ne", "note": "Its own record lists a doubt.", "r²SCAN": 14.88}, {"member": "Ar", "note": "Its own record lists a doubt.", "r²SCAN": 14.38}, {"member": "Kr", "note": "Its own record lists a doubt.", "r²SCAN": 9.4}, {"member": "Xe", "note": "Its own record lists a doubt.", "r²SCAN": 7.44}]}, {"quantity": "the potential energy at the step with the greatest force on the projectile, in eV", "methods_and_checks": ["Single points in VASP on structures from one r²SCAN trajectory for each member, counted from the slab at rest and the projectile far away. All the methods share those structures, and what an impact leaves is partly chance, so their agreement doesn't make a jump between members a trend. No such energy has been checked against a measurement."], "members": [{"member": "H", "note": "Its own record lists a doubt.", "r²SCAN": 20.74, "r²SCAN+rVV10": 20.71, "PBEsol": 20.45, "RPBE": 20.83}, {"member": "He", "note": "Its own record lists a doubt.", "r²SCAN": 12.51, "r²SCAN+rVV10": 12.47, "PBEsol": 12.29, "RPBE": 12.86}, {"member": "Ne", "note": "Its own record lists a doubt.", "r²SCAN": 13.81, "r²SCAN+rVV10": 13.69, "PBEsol": 13.4, "RPBE": 14.42}, {"member": "Ar", "note": "Its own record lists a doubt.", "r²SCAN": 11.62, "r²SCAN+rVV10": 11.45, "PBEsol": 10.87, "RPBE": 12.01, "HSE06": 11.69}, {"member": "Kr", "note": "Its own record lists a doubt.", "r²SCAN": 8.73, "r²SCAN+rVV10": 8.54, "PBEsol": 8.04, "RPBE": 9.17}, {"member": "Xe", "note": "Its own record lists a doubt.", "r²SCAN": 7.47, "r²SCAN+rVV10": 7.23, "PBEsol": 6.72, "RPBE": 7.86}], "agreement": {"margin": 0.2, "all methods": {"on_each_member's_sign": {"agree": 6, "disagree": 0}, "on_each_pair's_order": {"agree": 15, "disagree": 0}}, "r²SCAN+rVV10 against r²SCAN": {"on_each_member's_sign": {"agree": 6, "disagree": 0}, "on_each_pair's_order": {"agree": 15, "disagree": 0}, "mean_difference": -0.132, "mean_absolute_difference_as_percent_of_the_mean_size": 1.1, "mean_absolute_difference_in_changes_between_members_as_percent_of_their_mean_size": 1.9}, "PBEsol against r²SCAN": {"on_each_member's_sign": {"agree": 6, "disagree": 0}, "on_each_pair's_order": {"agree": 15, "disagree": 0}, "mean_difference": -0.518, "mean_absolute_difference_as_percent_of_the_mean_size": 4.2, "mean_absolute_difference_in_changes_between_members_as_percent_of_their_mean_size": 5.2}, "RPBE against r²SCAN": {"on_each_member's_sign": {"agree": 6, "disagree": 0}, "on_each_pair's_order": {"agree": 15, "disagree": 0}, "mean_difference": 0.378, "mean_absolute_difference_as_percent_of_the_mean_size": 3.0, "mean_absolute_difference_in_changes_between_members_as_percent_of_their_mean_size": 3.5}}}, {"quantity": "the lasting energy of the relaxed slab and of all that left it, in eV", "methods_and_checks": ["Single points in VASP on structures from one r²SCAN trajectory for each member, counted from the slab at rest and the projectile far away. All the methods share those structures, and what an impact leaves is partly chance, so their agreement doesn't make a jump between members a trend. No such energy has been checked against a measurement. The periodic cells are small, which can change what leaves and the damage. Such cells were tested against much larger ones with Ar, on a learned potential. Where either cell lost an atom off its top, both lost as many in about 70%. The counts of broken bonds differed by 28% of their mean. Bonds are judged by distance."], "members": [{"member": "H", "note": "No bond is left broken or new. Its own record lists a doubt."}, {"member": "He", "note": "One k-point couples the damage to its periodic images, so each method's value includes +0.02 eV, by which a shifted 2×2 mesh changes r²SCAN's on the same structures. Its own record lists a doubt.", "r²SCAN": 3.49, "r²SCAN+rVV10": 3.5, "PBEsol": 3.49, "RPBE": 3.42}, {"member": "Ne", "note": "One k-point couples the damage to its periodic images, so each method's value includes +0.15 eV, by which a shifted 2×2 mesh changes r²SCAN's on the same structures. Its own record lists a doubt.", "r²SCAN": 4.79, "r²SCAN+rVV10": 4.78, "PBEsol": 4.58, "RPBE": 4.62}, {"member": "Ar", "note": "One k-point couples the damage to its periodic images, so each method's value includes +0.20 eV, by which a shifted 2×2 mesh changes r²SCAN's on the same structures. Its own record lists a doubt.", "r²SCAN": 3.81, "r²SCAN+rVV10": 3.76, "PBEsol": 3.33, "RPBE": 3.62}, {"member": "Kr", "note": "One k-point couples the damage to its periodic images, so each method's value includes +0.61 eV, by which a shifted 2×2 mesh changes r²SCAN's on the same structures. Its own record lists a doubt.", "r²SCAN": 8.0, "r²SCAN+rVV10": 7.89, "PBEsol": 6.89, "RPBE": 7.54}, {"member": "Xe", "note": "One k-point couples the damage to its periodic images, so each method's value includes +0.74 eV, by which a shifted 2×2 mesh changes r²SCAN's on the same structures. Its own record lists a doubt.", "r²SCAN": 8.39, "r²SCAN+rVV10": 8.26, "PBEsol": 7.14, "RPBE": 7.86}], "agreement": {"margin": 0.3, "all methods": {"on_each_member's_sign": {"agree": 5, "disagree": 0}, "on_each_pair's_order": {"agree": 8, "disagree": 0, "too_close_to_tell": 2}}, "r²SCAN+rVV10 against r²SCAN": {"on_each_member's_sign": {"agree": 5, "disagree": 0}, "on_each_pair's_order": {"agree": 9, "disagree": 0, "too_close_to_tell": 1}, "mean_difference": -0.058, "mean_absolute_difference_as_percent_of_the_mean_size": 1.1, "mean_absolute_difference_in_changes_between_members_as_percent_of_their_mean_size": 2.7}, "PBEsol against r²SCAN": {"on_each_member's_sign": {"agree": 5, "disagree": 0}, "on_each_pair's_order": {"agree": 8, "disagree": 0, "too_close_to_tell": 2}, "mean_difference": -0.61, "mean_absolute_difference_as_percent_of_the_mean_size": 10.7, "mean_absolute_difference_in_changes_between_members_as_percent_of_their_mean_size": 24.3}, "RPBE against r²SCAN": {"on_each_member's_sign": {"agree": 5, "disagree": 0}, "on_each_pair's_order": {"agree": 9, "disagree": 0, "too_close_to_tell": 1}, "mean_difference": -0.284, "mean_absolute_difference_as_percent_of_the_mean_size": 5.0, "mean_absolute_difference_in_changes_between_members_as_percent_of_their_mean_size": 8.6}}}]}